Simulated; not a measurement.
{"formula": "Cs2KGdAt6", "space_group": "Fm-3m", "property": "magnetic ground state among collinear orders", "method": {"name": "r²SCAN+rVV10", "program": "dft", "known_error": "On compounds whose moments are Gd's in our tests, it told rightly whether a magnet has a net moment or is an antiferromagnet in 74 of 88, and gave a net moment to 14 of the 68 antiferromagnets."}, "notes": ["The moments are spins alone, and a site's is that within a sphere whose radius is about 0.4 of its atom's shortest bond.", "The values with spin–orbit coupling rest on a further run, with no atom moved and the spins started along c. All the others leave it out.", "Nearly all the compounds of At from which the hull is built are copies of like elements' compounds, so a missing competing phase is likelier than usual.", "Spin–orbit coupling, left out unless a result names it, is strong in At. In our r²SCAN tests it raised four astatides' formation energies by 0.2 eV per At atom, lowered KAtF₄'s by as much, and narrowed the astatides' gaps by up to 0.9 eV.", "The gap in r²SCAN+rVV10 is typically 20 to 30% too narrow, by our tests.", "With spin–orbit coupling a gap in r²SCAN+rVV10 is usually too narrow, so it needn't be nearer the real one than the gap without."], "caution": "Some of these results are doubtful; see the notes after them.", "structure": {"cell": {"a": 12.874}, "sites": [["Cs", "8c", 0.25, 0.25, 0.25], ["K", "4a", 0, 0, 0], ["Gd", "4b", 0.5, 0.5, 0.5], ["At", "24e", 0.259, 0, 0]], "relaxed_in": "r²SCAN+rVV10", "starting_structure": "a guess, made by putting other elements into another crystal's structure, with its cell estimated from like compounds, by learned potentials and a fit to DFT's volumes"}, "values": {"magnetic_order": "ferromagnetic", "kind_of_order_is_decided_in_this_method": false, "net_moment_μB_per_formula_unit": 7.0, "magnetisation_T": 0.15, "site_moments_μB": {"Gd": 7.01}, "with_spin_orbit": {"sizes_of_spin_moments_μB": {"Gd": 6.99}, "net_spin_moment_μB_per_formula_unit": 6.99}, "without_it_on_the_same_k_points": {"sizes_of_spin_moments_μB": {"Gd": 7.01}, "net_spin_moment_μB_per_formula_unit": 7.0}, "list_of_orders": [{"order": "spins opposed in half of the Gd–Gd pairs at 9.10 Å", "energy_meV_per_magnetic_atom": -0.1}, {"order": "spins opposed in 2/3 of the Gd–Gd pairs at 9.10 Å", "energy_meV_per_magnetic_atom": 0.0}, {"order": "parallel spins", "energy_meV_per_magnetic_atom": 0}]}, "ground_state": {"method": "r²SCAN+rVV10", "program": "dft", "energy_above_hull_meV_per_atom": 59}, "notes_on_the_results": {"notes": ["By their coarse meshes of k-points, the list's energies can be several meV off.", "The magnetic order is undecided, since the lowest states are too close to rank with confidence. One of them has opposed spins and no net moment, and the values are for another. The spins lie 9.1 Å or more apart and hardly couple, so they would be paramagnetic at all but the lowest temperatures.", "No state is clearly lower than this one, of those found from three collinear starts. The list's distances and energies, per Gd, are from rougher runs with fewer k-points, on the structure relaxed from parallel spins. With the full k-points, and relaxed only where that promised a gain, the best other state lies 0.1 meV per Gd lower. That is so slight that parallel spins are shown by convention."]}}